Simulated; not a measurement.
{"formula": "La2(CN2)3", "space_group": "R-3c", "property": "Bader charges", "method": {"name": "r²SCAN, with Bader's analysis of the density", "program": "our DFT code", "known_error": "In our tests on over 100 crystals, our DFT code's and VASP's mean charges of an element differed by 0.01 e in the median, and by about 0.3 e at most, in perchlorates, where our DFT code's match a calculation with all the electrons."}, "notes": ["A Bader charge is not an oxidation state: in a salt it's usually smaller, and in an alloy it also counts how the atoms share the space.", "Our own script averages the atoms' charges, and gives any maximum of the density on a bond between two like atoms of a non-metal or metalloid to those atoms.", "The remaining notes are on the crystal's structure and ground state.", "The gap in r²SCAN is typically 20 to 30% too narrow, by our tests."], "values": {"mean_charges_e": {"La": 2.19, "C": 1.78, "N": -1.62}, "mean_basin_volumes_Å3": {"La": 21.0, "C": 7.3, "N": 20.7}}, "structure": {"cell": {"a": 6.986, "c": 30.289}, "sites": [["La", "12c", 0, 0, 0.1603], ["C", "18e", 0.2794, 0, 0.25], ["N", "36f", 0.017, 0.4273, 0.9541]], "relaxed_in": "r²SCAN", "starting_structure": "a guess, made by putting other elements into another crystal's structure, and relaxing or resizing it with learned potentials"}, "ground_state": {"method": "r²SCAN", "program": "our DFT code", "energy_above_hull_meV_per_atom": 47, "magnetic_order": "none"}, "notes_on_the_results": {"notes": ["The basins leave out 12% of the cell, where the density is under 0.001 electrons per bohr³.", "The remaining notes are on the crystal's structure and ground state.", "The crystal lies 47 meV per atom above another structure of this formula, one built by analogy with a form of Ce₂C₃N₆, in space group C2/m."]}, "run_times": {"this_property": ["Our DFT code, r²SCAN single point with Bader charges (22 atoms, 108 k-points): 24 s on 4 vCPUs (AMD EPYC)."]}}